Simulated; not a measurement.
{"formula": "RaDyAgTe3", "space_group": "Cmcm", "property": "effective masses", "method": {"name": "r²SCAN+rVV10 without spin–orbit coupling or phonons, as the bare bands' conductivity masses, averaged over each edge's carriers at 300 K", "program": "Our DFT code and BoltzTraP2 26.3.1", "known_error": "We have no test with 4f electrons in the core, and in our tests against HSE06 with spin–orbit coupling, r²SCAN's mean masses were 8% off for the electrons of 12 semiconductors and 13% off for the holes of nine, which were mostly too light."}, "notes": ["A carrier's mass is the harmonic mean over directions.", "The distance to the next band is the least at one k-point, among the states within 0.1 eV of the edge.", "Spin–orbit coupling on its heavy atoms can change the masses markedly.", "Real 4f levels, which are left out, can lie within the gap, and then take the place of a band edge.", "Coordinates of k are in the reciprocal axes of the conventional cell.", "The remaining notes are on the crystal's structure and ground state.", "Nearly all the compounds of Ra from which the hull is built are copies of like elements' compounds, so a missing competing phase is likelier than usual.", "Dy is calculated as trivalent, with its 4f electrons held in the core, so their moment and levels are left out. Its PAW file is pslibrary's, regenerated with an added f projector that was set by agreement with VASP.", "r²SCAN+rVV10 puts Cu's and Ag's filled d levels too high, so such a compound's gap is typically 0.6 to 1.1 eV too narrow, and can close.", "With spin–orbit coupling a gap in r²SCAN+rVV10 is usually too narrow, so it needn't be nearer the real one than the gap without.", "The ground state's values with spin–orbit coupling are our DFT code's without it, plus the changes that VASP finds in r²SCAN, since our DFT code can't add it with our PAW files that hold 4f electrons in the core."], "caution": "The crystal's structure or ground state is in some doubt; see the notes after the results.", "values": {"electron_mass_mₑ": 0.53, "electron_masses_by_direction_mₑ": {"along a": 0.3, "along b": 0.79, "along c": 0.93}, "electron_density_of_states_mass_mₑ": 0.59, "effective_density_of_conduction_states_at_300_K_per_cm3": 1.1e+19, "conduction_bottom_at": "zone-boundary point k = (0, 1, 0)", "distance_to_the_next_conduction_band_eV": 0.27, "hole_mass_mₑ": 0.44, "hole_masses_by_direction_mₑ": {"along a": 0.25, "along c": 0.64, "along b": 0.83}, "hole_density_of_states_mass_mₑ": 0.49, "effective_density_of_valence_states_at_300_K_per_cm3": 8.6e+18, "valence_top_at": "Γ", "distance_to_the_next_valence_band_eV": 0.01}, "structure": {"cell": {"a": 4.537, "b": 15.213, "c": 11.459}, "sites": [["Ag", "4c", 0, 0.4667, 0.25], ["Ra", "4c", 0, 0.7536, 0.25], ["Dy", "4a", 0, 0, 0], ["Te", "4c", 0, 0.0746, 0.25], ["Te", "8f", 0, 0.3639, 0.0483]], "relaxed_in": "r²SCAN+rVV10", "starting_structure": "a guess, made by putting other elements into another crystal's structure, with its cell estimated from like compounds, by learned potentials and a fit to DFT's volumes"}, "ground_state": {"method": "r²SCAN+rVV10", "program": "our DFT code", "energy_above_hull_meV_per_atom": 0, "magnetic_order_without_4f_moments": "none"}, "notes_on_the_results": {"notes": ["The remaining notes are on the crystal's structure and ground state.", "The ground state's band edges weren't searched for again with spin–orbit coupling, so its gap with that may be too wide."]}, "run_times": {"this_property": ["Our DFT code, r²SCAN+rVV10 single point with band energies, 6 runs (12 atoms, 24 k-points): from 10 s (bands at 34 k-points) to 72 s (bands at 320 k-points) on 16 vCPUs, summing to 3.7 min.", "BoltzTraP2, band interpolation and Boltzmann transport (12 atoms, 6 bands, 606 irreducible k-points): 14 s on 4 vCPUs (AMD EPYC).", "Together these used 60 vCPU-minutes."]}}